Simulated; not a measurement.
{"material": "I4mm Pb₂ZrTiO₆(110) [perovskite (100)] on P2₁/c ZnAs₂(100)", "family": "junctions of semiconductors and insulators", "design": {"substrate": "ZnAs2", "film": "Pb2ZrTiO6", "fit": 1}, "method": "One abrupt interface between two stoichiometric slabs in vacuum, at 0 K, with the film strained to the substrate. Indices are on the axes of each space group's standard setting. Each crystal was relaxed beforehand in r²SCAN+rVV10 in VASP. The learned potential PET-MAD ranked its faces and endings, and with D3 chose the arrangement, and but for magnetic metals and some other magnets set the film's thinning and inner displacements and each slab's far face, which DFT holds as they are. r²SCAN+rVV10 in our DFT code (PAW, 480 eV, dipole correction) relaxed up to 6 Å on each side of the interface, and the same atoms of each slab alone, for up to three pairs of endings. The values are those of the pair with the highest work of separation less the cost of its two cuts, which is the potential's less what the bare slabs gain in DFT. Band edges are those of the unstrained bulk crystals in HSE06, plus any spin–orbit shift, lined up by the atoms' potentials in each slab's middle, and followed to the interface along any field there. The spin–orbit shifts of Pb₂ZrTiO₆ are HSE06's own, on that build. They're how far the whole zone's edges move, against the mean potential, when the coupling is turned on. The spin–orbit shifts of ZnAs₂ are from r²SCAN in VASP. A bare slab's levels follow its field only until a band edge reaches the Fermi level, but the dipole follows it all the way, as the joined cell's levels do.", "check_against_measurements": {"summary": "The valence offsets were compared with published measurements on 103 pairs, whatever face was measured, and the conduction offsets on 40, many of them derived from measured gaps. They were 0.91 and 0.93 eV off (root mean square). Half of the valence offsets were within 0.38 eV, but 19 missed by over 1 eV, and the worst by 3.9 eV. Sorted afterwards, those with a face that is said to be made neutral by a partly filled plane, or with a warning of a field, did no better than predicting no change, and those with a gap of over 6 eV were about 1.2 eV off. The work and the dipole are unchecked. About a fifth of the library was added after this comparison: most of its magnets, ordered alloys and semimetals, every crystal of over 24 atoms, and those with Pr, Nd or a noble gas.", "properties": {"valence offset": {"bar": "missed, with a mean error in a change of 0.92 eV, against a bar of 0.35 and 1.76 for predicting no change", "least_change_taken_as_resolved": "0.95 eV"}, "conduction offset": {"bar": "missed, with a mean error in a change of 0.70 eV, against a bar of 0.35 and 1.42 for predicting no change", "least_change_taken_as_resolved": "0.95 eV"}}}, "known_limit": "Our DFT code often warns that a k-mesh, which is shifted off Γ, lacks the crystal's symmetry. For 107 bulk crystals with that warning, the HSE06 gaps were within 0.1 eV of VASP's. Its effect on the slabs is untested.", "warnings": ["Pb₂ZrTiO₆ is a small ordered cell, which stands for a crystal whose mixed atoms are usually disordered. Its gap and band edges may differ from a random one's by a few tenths of an eV.", "Nothing tests how far the two crystals would react in time, or whether this interface could be grown. Other faces, endings or oxygen contents can give very different values."], "caution": "Some of these results are doubtful; see the notes after them.", "substrate": {"formula": "ZnAs2", "space_group": "P2_1/c", "lattice_lengths_A": [9.262, 7.651, 7.978], "face": "(100)", "cells_in_the_ending": 1, "outer_planes_before_relaxing": "Zn₂As₂, As₄ at 1.3 Å, Zn₂As₂ at 2.8 Å", "on_the_relaxed_bare_face": "each element's outermost atom lies at a depth of 0.0 Å for As and 0.5 Å for Zn", "hse06_gap_eV": 0.88, "r2scan_rvv10_gap_without_spin_orbit_coupling_eV": 0.49, "spin_orbit_coupling_included": true, "bare_ionisation_energy_eV": 4.61, "bare_electron_affinity_eV": 3.73}, "film": {"formula": "Pb2ZrTiO6", "space_group": "I4mm", "lattice_lengths_A": [5.683, 5.683, 8.287], "face": "(110)", "cells_in_the_ending": 1, "outer_planes_before_relaxing": "ZrTiO₄, Pb₂O₂ at 2.0 Å", "on_the_relaxed_bare_face": "each element's outermost atom lies at a depth of 0.0 Å for O, 0.5 Å for Zr, 0.6 Å for Ti and 2.6 Å for Pb", "note": "The lattice lengths are the unstrained crystal's, and the bare levels the strained film's.", "hse06_gap_eV": 3.11, "r2scan_rvv10_gap_without_spin_orbit_coupling_eV": 2.58, "spin_orbit_coupling_included": true, "bare_ionisation_energy_eV": null, "bare_electron_affinity_eV": null}, "fit": "2 cells of Pb₂ZrTiO₆(110) on 1 of ZnAs₂(100), with [1-10] along [010], in 61.0 Å² and 172 atoms; the film is strained by −3.7% and −4.8% in the plane and +6.9% along its normal", "values": {"valence_offset_eV": null, "conduction_offset_eV": null, "work_of_separation_J_per_m2": null, "shortest_distance_across_A": 1.79, "interface_dipole_eV": null, "alignment": null}, "standard_errors": {"valence_offset_eV": null, "conduction_offset_eV": null, "interface_dipole_eV": null}, "definitions": {"valence_offset_eV": "The film's valence edge less the substrate's.", "conduction_offset_eV": "The film's conduction edge less the substrate's.", "work_of_separation_J_per_m2": "The energy to part the interface into two relaxed slabs, with the film still strained.", "shortest_distance_across_A": "The shortest distance between an atom of the substrate and one of the film.", "interface_dipole_eV": "How far joining raises the film's levels against the substrate's, from where a common vacuum level puts them.", "standard_errors": "Rough allowances for tied endings, a field in a slab, charge in r²SCAN's bands or a semimetal's gap on the k-mesh. They aren't statistical, and leave out the method's own error."}, "search": ["ZnAs₂ ends, before relaxing and in one cell of its face, in Zn₂As₂, As₄ at 1.3 Å, Zn₂As₂ at 2.8 Å", "Pb₂ZrTiO₆ ends, before relaxing and in one cell of its face, in ZrTiO₄, Pb₂O₂ at 2.0 Å", "Pb₂ZrTiO₆'s indices are on its ordered cell's axes, and its (110) is the (100) face of its parent perovskite"], "other_endings": null, "bonding": "shortest distance across 1.79 Å (O–As, the film's atom first); contacts within 1.17 times their covalent radii and 0.7 Å of both atoms' shortest: O–As 1.6 per nm² at 1.79 Å, O–Zn 3.3 per nm² at 1.92–2.00 Å, Zr–As 3.3 per nm² at 2.99–3.43 Å", "structure": {"cell_A": [[7.651, 0.0, 0.0], [0.0, 7.978, 0.0], [0.0, 0.0, 60.48]], "symbols": "Zn Zn As As As As As As Zn Zn As As As As Zn Zn As As As As As As Zn Zn Zn Zn As As As As As As Zn Zn As As As As Zn Zn As As As As As As Zn Zn Zn Zn As As As As As As Zn Zn As As As As Zn Zn As As As As As As Zn Zn O Pb Pb O Zr Ti O O O O O Pb Pb O Zr Ti O O O O O Pb Pb O Zr Ti O O O O O Pb Pb O Zr Ti O O O O O Pb Pb O Zr Ti O O O O O Pb Pb O Zr Ti O O O O O Pb Pb O Zr Ti O O O O O Pb Pb O Zr Ti O O O O O Pb Pb O Zr Ti O O O O O Pb Pb O Zr Ti O O O O", "substrate_atoms": 72, "positions_from_the_learned_potential_A": [[4.9, 4.98, 7.45], [6.58, 0.99, 7.45], [4.22, 0.97, 6.9], [7.25, 4.96, 6.9], [3.85, 2.94, 8.33], [7.62, 6.94, 8.33], [3.89, 7.01, 8.38], [7.59, 3.02, 8.38], [1.9, 6.97, 9.79], [1.92, 2.98, 9.79], [5.69, 3.0, 9.94], [5.79, 6.99, 9.95], [1.95, 4.98, 11.13], [1.87, 0.99, 11.13], [5.75, 1.01, 11.29], [5.72, 4.99, 11.29], [3.74, 1.01, 12.69], [0.09, 5.0, 12.69], [3.77, 4.97, 12.73], [0.06, 0.98, 12.73], [3.25, 6.99, 14.02], [0.57, 3.0, 14.02], [3.05, 2.98, 14.05], [0.77, 6.97, 14.05], [4.6, 6.98, 16.05], [6.88, 2.99, 16.05], [4.4, 2.98, 16.08], [7.08, 6.96, 16.08], [3.88, 4.99, 17.37], [7.59, 1.01, 17.37], [3.91, 0.97, 17.41], [7.57, 4.96, 17.41], [1.91, 0.99, 18.83], [1.92, 4.98, 18.83], [5.7, 4.98, 18.96], [5.77, 0.99, 18.96], [1.95, 6.98, 20.18], [1.88, 2.99, 20.18], [5.74, 2.99, 20.31], [5.73, 6.98, 20.31], [3.74, 3.01, 21.73], [0.09, 7.0, 21.73], [3.77, 6.97, 21.77], [0.06, 2.98, 21.77], [3.25, 1.01, 23.06], [0.57, 5.0, 23.06], [3.05, 4.98, 23.09], [0.77, 0.99, 23.09], [4.6, 1.0, 25.09], [6.88, 4.99, 25.09], [4.4, 4.97, 25.13], [7.08, 0.98, 25.13], [3.88, 6.99, 26.42], [7.59, 3.0, 26.42], [3.91, 2.97, 26.46], [7.57, 6.96, 26.46], [1.92, 2.95, 27.85], [1.92, 6.98, 27.86], [5.69, 7.0, 28.01], [5.76, 3.0, 28.01], [1.94, 0.99, 29.25], [1.94, 4.96, 29.16], [5.74, 4.99, 29.32], [5.67, 1.01, 29.35], [3.77, 5.1, 30.75], [0.01, 0.97, 30.74], [3.76, 1.02, 30.87], [0.06, 4.95, 30.68], [2.97, 3.12, 31.98], [0.45, 6.93, 32.0], [2.84, 6.97, 32.17], [0.49, 2.95, 32.14], [7.61, 5.5, 53.38], [1.88, 2.87, 53.49], [5.81, 2.7, 53.58], [0.16, 1.25, 53.24], [0.04, 5.16, 51.38], [0.06, 1.12, 51.4], [0.55, 3.2, 51.35], [7.29, 7.29, 51.17], [1.9, 0.9, 51.04], [5.86, 1.81, 51.4], [7.52, 1.34, 49.23], [5.79, 3.05, 49.3], [1.91, 3.09, 49.37], [0.22, 5.2, 49.15], [0.05, 1.15, 47.21], [0.05, 5.12, 47.26], [0.15, 7.15, 46.92], [7.52, 3.29, 46.97], [5.71, 1.17, 46.82], [2.03, 1.45, 46.96], [7.62, 5.31, 44.89], [2.03, 3.0, 45.17], [5.77, 3.0, 45.19], [0.09, 1.25, 44.81], [0.05, 5.14, 42.92], [0.05, 1.13, 42.96], [0.15, 3.16, 42.63], [7.52, 7.28, 42.68], [1.88, 1.17, 42.52], [5.85, 1.45, 42.67], [7.62, 1.32, 40.59], [5.85, 3.0, 40.88], [1.94, 3.0, 40.9], [0.09, 5.24, 40.51], [0.04, 1.17, 38.61], [0.02, 5.12, 38.66], [0.26, 7.13, 38.22], [7.34, 3.27, 38.51], [5.7, 0.99, 38.22], [2.03, 1.57, 38.39], [7.61, 4.9, 36.33], [1.99, 3.15, 36.56], [5.81, 3.13, 36.61], [0.13, 1.5, 36.36], [7.65, 5.16, 34.37], [0.06, 1.14, 34.56], [0.04, 3.09, 33.98], [0.06, 7.22, 34.94], [1.82, 1.08, 33.91], [5.9, 1.07, 34.11], [3.78, 1.51, 53.38], [5.7, 6.86, 53.49], [1.99, 6.69, 53.58], [3.98, 5.24, 53.24], [3.87, 1.17, 51.38], [3.88, 5.11, 51.4], [4.38, 7.19, 51.35], [3.46, 3.3, 51.17], [5.73, 4.89, 51.04], [2.03, 5.8, 51.4], [3.69, 5.33, 49.23], [1.96, 7.04, 49.3], [5.74, 7.08, 49.37], [4.04, 1.21, 49.15], [3.88, 5.14, 47.21], [3.88, 1.13, 47.26], [3.98, 3.16, 46.92], [3.69, 7.28, 46.97], [1.88, 5.16, 46.82], [5.85, 5.44, 46.96], [3.8, 1.32, 44.89], [5.85, 6.98, 45.17], [1.94, 6.99, 45.19], [3.91, 5.24, 44.81], [3.88, 1.15, 42.92], [3.88, 5.12, 42.96], [3.98, 7.15, 42.63], [3.69, 3.29, 42.68], [5.71, 5.16, 42.52], [2.03, 5.44, 42.67], [3.8, 5.31, 40.59], [2.03, 6.98, 40.88], [5.77, 6.99, 40.9], [3.91, 1.25, 40.51], [3.86, 5.16, 38.61], [3.86, 1.16, 38.67], [4.13, 3.15, 38.38], [3.58, 7.27, 38.46], [1.86, 4.96, 38.26], [5.85, 5.53, 38.38], [3.75, 1.23, 36.21], [5.86, 7.12, 36.56], [1.93, 7.09, 36.54], [3.89, 5.16, 36.21], [3.88, 1.08, 34.28], [3.88, 5.21, 34.4], [3.78, 7.04, 33.91], [3.84, 3.14, 33.52], [5.66, 5.11, 33.99], [2.04, 5.08, 33.98]], "relaxed_positions_A": [[4.9, 4.98, 7.45], [6.58, 0.99, 7.45], [4.22, 0.97, 6.9], [7.25, 4.96, 6.9], [3.85, 2.94, 8.33], [7.62, 6.94, 8.33], [3.89, 7.01, 8.38], [7.59, 3.02, 8.38], [1.9, 6.97, 9.79], [1.92, 2.98, 9.79], [5.69, 3.0, 9.94], [5.79, 6.99, 9.95], [1.95, 4.98, 11.13], [1.87, 0.99, 11.13], [5.75, 1.01, 11.29], [5.72, 4.99, 11.29], [3.74, 1.01, 12.69], [0.09, 5.0, 12.69], [3.77, 4.97, 12.73], [0.06, 0.98, 12.73], [3.25, 6.99, 14.02], [0.57, 3.0, 14.02], [3.05, 2.98, 14.05], [0.77, 6.97, 14.05], [4.6, 6.98, 16.05], [6.88, 2.99, 16.05], [4.4, 2.98, 16.08], [7.08, 6.96, 16.08], [3.88, 4.99, 17.37], [7.59, 1.01, 17.37], [3.91, 0.97, 17.41], [7.57, 4.96, 17.41], [1.91, 0.99, 18.83], [1.92, 4.98, 18.83], [5.7, 4.98, 18.96], [5.77, 0.99, 18.96], [1.95, 6.98, 20.18], [1.88, 2.99, 20.18], [5.74, 2.99, 20.31], [5.73, 6.98, 20.31], [3.74, 3.01, 21.73], [0.09, 7.0, 21.73], [3.77, 6.97, 21.77], [0.06, 2.98, 21.77], [3.25, 1.01, 23.06], [0.57, 5.0, 23.06], [3.05, 4.98, 23.09], [0.77, 0.99, 23.09], [4.6, 1.0, 25.09], [6.88, 4.99, 25.09], [4.4, 4.97, 25.13], [7.08, 0.98, 25.13], [3.88, 6.99, 26.42], [7.59, 3.0, 26.42], [3.91, 2.97, 26.46], [7.57, 6.96, 26.46], [1.92, 2.96, 27.88], [1.92, 6.98, 27.91], [5.69, 6.99, 28.0], [5.76, 2.99, 27.99], [1.96, 1.01, 29.29], [1.94, 4.96, 29.22], [5.73, 4.99, 29.31], [5.68, 1.01, 29.34], [3.79, 5.11, 30.81], [0.01, 1.0, 30.75], [3.79, 1.0, 30.91], [0.03, 4.97, 30.72], [2.99, 3.11, 31.98], [0.4, 6.95, 32.02], [2.81, 6.99, 32.19], [0.47, 2.97, 32.15], [7.62, 5.5, 53.36], [1.88, 2.87, 53.47], [5.82, 2.7, 53.56], [0.16, 1.24, 53.22], [0.05, 5.16, 51.36], [0.06, 1.11, 51.38], [0.56, 3.2, 51.33], [7.3, 7.29, 51.15], [1.91, 0.9, 51.02], [5.87, 1.81, 51.38], [7.53, 1.34, 49.21], [5.79, 3.05, 49.28], [1.92, 3.09, 49.35], [0.23, 5.19, 49.13], [0.06, 1.15, 47.19], [0.06, 5.12, 47.24], [0.16, 7.15, 46.9], [7.53, 3.28, 46.95], [5.72, 1.17, 46.8], [2.04, 1.45, 46.94], [7.63, 5.3, 44.87], [2.04, 2.99, 45.15], [5.78, 3.0, 45.17], [0.09, 1.25, 44.79], [0.06, 5.14, 42.89], [0.06, 1.13, 42.94], [0.16, 3.16, 42.61], [7.53, 7.27, 42.66], [1.89, 1.17, 42.5], [5.86, 1.45, 42.65], [7.63, 1.32, 40.57], [5.86, 2.99, 40.86], [1.95, 3.0, 40.87], [0.09, 5.24, 40.49], [0.06, 1.16, 38.59], [0.02, 5.11, 38.62], [0.3, 7.13, 38.23], [7.29, 3.27, 38.53], [5.71, 0.95, 38.22], [2.03, 1.64, 38.43], [7.59, 4.89, 36.36], [1.97, 3.16, 36.51], [5.82, 3.11, 36.59], [0.15, 1.51, 36.37], [7.64, 5.16, 34.38], [0.06, 1.13, 34.56], [0.05, 3.07, 34.02], [0.05, 7.21, 34.99], [1.83, 1.07, 33.96], [5.89, 1.06, 34.16], [3.79, 1.51, 53.36], [5.71, 6.86, 53.47], [2.0, 6.69, 53.56], [3.99, 5.23, 53.22], [3.88, 1.17, 51.36], [3.89, 5.1, 51.38], [4.38, 7.19, 51.33], [3.47, 3.3, 51.15], [5.74, 4.89, 51.02], [2.04, 5.8, 51.38], [3.7, 5.33, 49.21], [1.97, 7.04, 49.28], [5.75, 7.07, 49.35], [4.05, 1.21, 49.13], [3.89, 5.14, 47.19], [3.89, 1.13, 47.24], [3.98, 3.16, 46.9], [3.7, 7.27, 46.95], [1.89, 5.16, 46.8], [5.86, 5.43, 46.94], [3.81, 1.32, 44.87], [5.86, 6.98, 45.15], [1.95, 6.99, 45.17], [3.92, 5.24, 44.79], [3.89, 1.15, 42.89], [3.89, 5.12, 42.94], [3.98, 7.15, 42.61], [3.7, 3.28, 42.66], [5.72, 5.16, 42.5], [2.04, 5.43, 42.65], [3.81, 5.3, 40.57], [2.04, 6.98, 40.86], [5.78, 6.99, 40.87], [3.92, 1.25, 40.49], [3.87, 5.15, 38.59], [3.86, 1.15, 38.63], [4.19, 3.15, 38.41], [3.55, 7.28, 38.49], [1.87, 4.91, 38.26], [5.85, 5.59, 38.42], [3.75, 1.2, 36.27], [5.83, 7.13, 36.54], [1.94, 7.07, 36.49], [3.94, 5.14, 36.22], [3.89, 1.08, 34.33], [3.89, 5.2, 34.4], [3.77, 7.04, 33.95], [3.83, 3.13, 33.56], [5.67, 5.11, 33.97], [2.03, 5.07, 34.07]], "largest_force_eV_per_A": 0.017}, "notes_on_the_results": {"warnings": ["The slab of Pb₂ZrTiO₆ carries a field. The values are less sure for that.", "In the slab of Pb₂ZrTiO₆, the elements' potentials have shifted from the bulk's by amounts that differ by 0.85 eV, and their mean places its edges.", "Alone, the slab of Pb₂ZrTiO₆ has states deep in its gap, as a face that isn't fully reconstructed does. Its bare levels, the dipole and the work may therefore be far from a real surface's, and so may the line-up where the crystals hardly bond.", "In the joined cell, through much of the slab of Pb₂ZrTiO₆, some distances between neighbours have changed by about 0.4 Å beyond any strain, so it may no longer have the structure that is named.", "The comparison with measurements had no search of the whole zone, and took every spin–orbit shift from r²SCAN, so it doesn't test how the edges of Pb₂ZrTiO₆ are found here."], "why_null": "Values of other_endings, bare_ionisation_energy_eV, bare_electron_affinity_eV, valence_offset_eV, conduction_offset_eV, interface_dipole_eV, alignment and work_of_separation_J_per_m2 that aren't known to be sound are left out."}, "run_times": ["structure search with the learned potential PET-MAD and D3 (172 atoms): 558 s on 16 vCPUs (AMD EPYC).", "r²SCAN+rVV10 potentials and edges of a bulk crystal in our DFT code, 2 runs (10 to 24 atoms): 7 to 14 s each on 16 vCPUs (AMD EPYC).", "HSE06 band edges of a bulk crystal in our DFT code (24 atoms): 10 s on 60 vCPUs (AMD EPYC).", "HSE06 band edges of a bulk crystal in our DFT code (10 atoms): 39 s on 16 vCPUs (Intel Xeon).", "r²SCAN+rVV10 relaxation of a slab in our DFT code, 5 runs (72 to 172 atoms): 57 to 832 s each on 16 vCPUs (AMD EPYC, Intel Xeon).", "r²SCAN+rVV10 single point of a slab in our DFT code, 5 runs (72 to 172 atoms): 151 to 641 s each on 16 vCPUs (Intel Xeon).", "HSE06 band edges of ZnAs₂, at listed points and over the zone, in our DFT code (24 atoms): 34 s on 16 vCPUs (AMD EPYC).", "HSE06 band edges of Pb₂ZrTiO₆, at listed points and over the zone, in our DFT code (10 atoms): 21 s on 16 vCPUs (AMD EPYC).", "HSE06 band edges of Pb₂ZrTiO₆ over the zone, without and with spin–orbit coupling, each started from r²SCAN, in our DFT code (10 atoms): 351 s on 16 vCPUs (Intel Xeon)."]}